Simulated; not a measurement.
{"formula": "Ti5AgSb3", "space_group": "P6_3/mcm", "property": "magnetic ground state among collinear orders", "method": {"name": "r²SCAN", "program": "dft", "known_error": "On metals with no moment on V to Ni or in an f shell in our tests, it told rightly whether a magnet has a net moment or is an antiferromagnet in 4 of 7, gave moments to 7 of 18 that have no magnetic order, and made weak magnets' moments several times too large. Its competing phases and elements may have used any of our builds. Put on one zero, their energies agreed within 0.13 meV per atom in nine of ten, but about one magnetic run in fifty ended in another state."}, "notes": ["The moments are spins alone, and a site's is that within a sphere whose radius is about 0.4 of its atom's shortest bond.", "A label such as Ti1 counts that element's sites, in the structure's order.", "The values with spin–orbit coupling rest on a further run, with no atom moved and the spins started along c. All the others leave it out."], "caution": "Some of these results are doubtful; see the notes after them.", "structure": {"cell": {"a": 8.253, "c": 5.588}, "sites": [["Ti", "4d", "1/3", "2/3", 0], ["Ti", "6g", 0.2863, 0, 0.25], ["Ag", "2b", 0, 0, 0], ["Sb", "6g", 0.623, 0, 0.25]], "relaxed_in": "r²SCAN", "starting_structure": "a guess, made by putting other elements into another crystal's structure, and relaxing or resizing it with learned potentials"}, "values": {"magnetic_order": "ferrimagnetic", "kind_of_order_is_decided_in_this_method": false, "net_moment_μB_per_formula_unit": 0.56, "magnetisation_T": 0.039, "site_moments_μB": {"Ti1": -0.06, "Ti2": [0.57, -0.59]}, "spin_polarisation_at_fermi_level_percent": -6, "with_spin_orbit": {"sizes_of_spin_moments_μB": {"Ti": {"from": 0.06, "to": 0.59}}, "net_spin_moment_μB_per_formula_unit": 0.54}, "without_it_on_the_same_k_points": {"sizes_of_spin_moments_μB": {"Ti": {"from": 0.06, "to": 0.59}}, "net_spin_moment_μB_per_formula_unit": 0.54}, "list_of_orders": [{"order": "spins opposed in all of the Ti2–Ti2 pairs at 3.64 Å (0.4 μB on only 2/3 of the Ti)", "energy_meV_per_magnetic_atom": -0.5}, {"order": "the ground state's order (spins opposed in 2/3 of the Ti2–Ti2 pairs at 3.64 Å)", "energy_meV_per_magnetic_atom": -0.3}, {"order": "no moments", "energy_meV_per_magnetic_atom": 0}]}, "ground_state": {"method": "r²SCAN", "program": "dft", "energy_above_hull_meV_per_atom": 24}, "notes_on_the_results": {"notes": ["By their coarse meshes of k-points, the list's energies can be several meV off.", "The polarisation is averaged over about 0.1 eV, and is negative since it favours the minority spin.", "The magnetic order is undecided, since the lowest states are too close to rank with confidence. One of them has no moments, and the values are for another. Spins are opposed in 2/3 of the Ti2–Ti2 pairs at 3.66 Å and in 2/3 at 4.09 Å. Only some starts reach its moments, and DFT often gives such a metal moments that the real one lacks, so this one's may not be real.", "This is the lowest state found from 13 collinear starts. The list's distances and energies, per magnetic atom, are from rougher runs with fewer k-points, on the structure relaxed from parallel spins. With the two compared states relaxed and with the full k-points, this state lies 3.9 meV per magnetic atom below the state without moments. The order that is lowest in the list has no final run to set against this one, so the pattern of the opposed spins is in doubt. The atoms that count as magnetic here are 3/5 of the Ti.", "In its magnetic order, a distortion shifts atoms by up to 0.01 Å, which is averaged out in the structure that is given."]}}